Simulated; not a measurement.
{"material": "Pnma ScAlO₃(100) on F-43m InP(110)", "family": "junctions of semiconductors and insulators", "design": {"substrate": "InP", "film": "ScAlO3", "fit": 1}, "method": "One abrupt interface between two stoichiometric slabs in vacuum, at 0 K, with the film strained to the substrate. Indices are on the axes of each space group's standard setting. Each crystal was relaxed beforehand in r²SCAN+rVV10 in VASP. The learned potential PET-MAD ranked its faces and endings, and with D3 chose the arrangement, and but for magnetic metals and some other magnets set the film's thinning and inner displacements and each slab's far face, which DFT holds as they are. r²SCAN+rVV10 in our DFT code (PAW, 480 eV, dipole correction) relaxed up to 6 Å on each side of the interface, and the same atoms of each slab alone, for up to three pairs of endings. The values are those of the pair with the highest work of separation less the cost of its two cuts, which is the potential's less what the bare slabs gain in DFT. Band edges are those of the unstrained bulk crystals in HSE06, plus any spin–orbit shift from r²SCAN in VASP, lined up by the atoms' potentials in each slab's middle, and followed to the interface along any field there.", "check_against_measurements": {"summary": "The valence offsets were compared with published measurements on 103 pairs, whatever face was measured, and the conduction offsets on 40, many of them derived from measured gaps. They were 0.91 and 0.93 eV off (root mean square). Half of the valence offsets were within 0.38 eV, but 19 missed by over 1 eV, and the worst by 3.9 eV. Sorted afterwards, those with a face that is said to be made neutral by a partly filled plane, or with a warning of a field, did no better than predicting no change, and those with a gap of over 6 eV were about 1.2 eV off. The work and the dipole are unchecked. About a fifth of the library was added after this comparison: most of its magnets, ordered alloys and semimetals, every crystal of over 24 atoms, and those with Pr, Nd or a noble gas.", "properties": {"valence offset": {"bar": "missed, with a mean error in a change of 0.92 eV, against a bar of 0.35 and 1.76 for predicting no change", "least_change_taken_as_resolved": "0.95 eV"}, "conduction offset": {"bar": "missed, with a mean error in a change of 0.70 eV, against a bar of 0.35 and 1.42 for predicting no change", "least_change_taken_as_resolved": "0.95 eV"}}}, "known_limit": "Our DFT code often warns that a k-mesh, which is shifted off Γ, lacks the crystal's symmetry. For 107 bulk crystals with that warning, the HSE06 gaps were within 0.1 eV of VASP's. Its effect on the slabs is untested.", "warnings": ["Nothing tests how far the two crystals would react in time, or whether this interface could be grown. Other faces, endings or oxygen contents can give very different values."], "caution": "Some of these results are doubtful; see the notes after them.", "substrate": {"formula": "InP", "space_group": "F-43m", "lattice_lengths_A": [5.886, 5.886, 5.886], "face": "(110)", "cells_in_the_ending": 1, "outer_planes_before_relaxing": "InP, InP at 2.1 Å", "on_the_relaxed_bare_face": "each element's outermost atom lies at a depth of 0.0 Å for P and 0.7 Å for In", "hse06_gap_eV": 1.38, "r2scan_rvv10_gap_without_spin_orbit_coupling_eV": 1.06, "spin_orbit_coupling_included": true, "bare_ionisation_energy_eV": 5.61, "bare_electron_affinity_eV": 4.23}, "film": {"formula": "ScAlO3", "space_group": "Pnma", "lattice_lengths_A": [5.224, 7.183, 4.926], "face": "(100)", "cells_in_the_ending": 1, "outer_planes_before_relaxing": "O₂, ScO at 0.7 Å, Al₂O at 1.1 Å, Sc at 1.4 Å", "on_the_relaxed_bare_face": "each element's outermost atom lies at a depth of 0.0 Å for O, 0.6 Å for Sc and 0.9 Å for Al", "note": "The lattice lengths are the unstrained crystal's, and the bare levels the strained film's.", "hse06_gap_eV": 6.54, "r2scan_rvv10_gap_without_spin_orbit_coupling_eV": 5.15, "spin_orbit_coupling_included": false, "bare_ionisation_energy_eV": 7.98, "bare_electron_affinity_eV": 1.45}, "fit": "2 cells of ScAlO₃(100) on 3 of InP(110), with [010] along [1-1-2], in 73.5 Å² and 206 atoms; the film is strained by +3.5% and +0.4% in the plane and −1.0% along its normal", "values": {"valence_offset_eV": -3.25, "conduction_offset_eV": 1.9, "work_of_separation_J_per_m2": 0.61, "shortest_distance_across_A": 1.69, "interface_dipole_eV": -0.88, "alignment": "straddling (type I), with the lower conduction edge in InP and the higher valence edge in InP"}, "standard_errors": {}, "definitions": {"valence_offset_eV": "The film's valence edge less the substrate's.", "conduction_offset_eV": "The film's conduction edge less the substrate's.", "work_of_separation_J_per_m2": "The energy to part the interface into two relaxed slabs, with the film still strained.", "shortest_distance_across_A": "The shortest distance between an atom of the substrate and one of the film.", "interface_dipole_eV": "How far joining raises the film's levels against the substrate's, from where a common vacuum level puts them."}, "search": ["the learned potential PET-MAD, with D3's dispersion, relaxed 32 placings, and has a work of separation of 0.81 J/m² for this one", "InP ends, before relaxing and in one cell of its face, in InP, InP at 2.1 Å", "ScAlO₃ ends, before relaxing and in one cell of its face, in O₂, ScO at 0.7 Å, Al₂O at 1.1 Å, Sc at 1.4 Å"], "other_endings": [], "bonding": "shortest distance across 1.69 Å (O–P, the film's atom first); contacts within 1.17 times their covalent radii and 0.7 Å of both atoms' shortest: O–P 1.4 per nm² at 1.69 Å, O–In 1.4 per nm² at 2.26 Å, Sc–P 2.7 per nm² at 2.49–2.69 Å, Al–P 1.4 per nm² at 2.52 Å", "structure": {"cell_A": [[4.162, 5.886, 0.0], [-8.324, 5.886, 0.0], [0.0, 0.0, 53.76]], "symbols": "In P In P In P In P In P In P In P In P In P In P In P In P In P In P In P In P In P In P In P In P In P In P In P In P In P In P In P In P In P In P In P In P In P O O Sc O Al Al O Sc O O O O Sc O Al Al O Sc O O O O Sc O Al Al O Sc O O O O Sc O Al Al O Sc O O O O Sc O Al Al O Sc O O O O Sc O Al Al O Sc O O O O Sc O Al Al O Sc O O O O Sc O Al Al O Sc O O O O Sc O Al Al O Sc O O O O Sc O Al Al O Sc O O O O Sc O Al Al O Sc O O O O Sc O Al Al O Sc O O O O Sc O Al Al O Sc O O O O Sc O Al Al O Sc O O", "substrate_atoms": 66, "positions_from_the_learned_potential_A": [[-4.16, 5.47, 7.59], [-2.08, 10.12, 6.93], [-2.08, 8.82, 9.15], [-4.16, 7.35, 9.25], [-4.16, 5.87, 11.34], [-2.08, 10.27, 11.28], [-2.08, 8.83, 13.39], [-4.16, 7.36, 13.39], [-4.16, 5.89, 15.47], [-2.08, 10.3, 15.47], [-2.08, 8.83, 17.55], [-4.16, 7.36, 17.55], [-4.16, 5.89, 19.63], [-2.08, 10.3, 19.63], [-2.08, 8.83, 21.71], [-4.16, 7.36, 21.71], [-4.11, 5.92, 23.77], [-6.19, 4.44, 23.83], [-2.04, 9.15, 26.09], [-3.99, 7.49, 25.83], [-3.74, 5.84, 27.67], [-6.19, 4.97, 28.16], [-4.16, 11.35, 7.59], [2.08, 4.23, 6.93], [-6.24, 8.82, 9.15], [0.0, 1.47, 9.25], [-4.16, 11.75, 11.34], [2.08, 4.38, 11.28], [2.08, 2.94, 13.39], [0.0, 1.47, 13.39], [0.0, 0.0, 15.47], [2.08, 4.41, 15.47], [2.08, 2.94, 17.55], [0.0, 1.47, 17.55], [0.0, 0.0, 19.63], [2.08, 4.41, 19.63], [2.08, 2.94, 21.71], [0.0, 1.47, 21.71], [-4.19, 11.63, 23.65], [2.02, 4.34, 23.86], [-6.31, 8.49, 25.76], [-0.14, 1.33, 25.7], [3.91, 5.55, 27.54], [1.9, 4.04, 27.84], [-0.0, 5.47, 7.59], [-2.08, 4.23, 6.93], [-2.08, 2.93, 9.15], [0.0, 7.35, 9.25], [0.0, 5.87, 11.34], [-2.08, 4.38, 11.28], [-2.08, 2.94, 13.39], [-0.0, 7.36, 13.39], [0.0, 5.89, 15.47], [-2.08, 4.41, 15.47], [-2.08, 2.94, 17.55], [-0.0, 7.36, 17.55], [0.0, 5.89, 19.63], [-2.08, 4.41, 19.63], [-2.08, 2.94, 21.71], [-0.0, 7.36, 21.71], [-0.03, 5.91, 23.79], [-2.08, 4.41, 23.79], [-2.11, 2.87, 25.78], [-0.11, 7.45, 25.92], [0.01, 5.69, 27.67], [-1.93, 4.07, 27.97], [-1.35, 4.95, 46.83], [0.92, 8.16, 46.83], [-0.74, 6.93, 46.18], [-4.61, 5.25, 46.33], [-1.97, 10.16, 45.91], [-4.19, 7.01, 45.91], [0.87, 5.79, 45.89], [-3.0, 4.11, 45.9], [-2.54, 6.52, 45.05], [-0.95, 8.76, 45.05], [-0.88, 4.31, 44.34], [-2.48, 2.04, 44.34], [-2.85, 8.42, 43.77], [-3.48, 4.45, 43.71], [0.16, 8.54, 43.45], [-1.96, 5.54, 43.45], [-0.41, 6.7, 43.29], [-0.96, 2.67, 43.07], [-2.93, 6.82, 42.41], [-1.37, 9.03, 42.41], [-1.38, 4.63, 41.86], [-2.96, 2.41, 41.86], [-0.97, 7.09, 41.17], [-4.56, 5.21, 41.08], [-1.94, 9.98, 40.85], [-4.02, 7.04, 40.85], [0.69, 5.92, 40.62], [-2.9, 4.04, 40.52], [-2.49, 6.5, 39.83], [-0.91, 8.73, 39.83], [-0.91, 4.31, 39.27], [-2.49, 2.09, 39.27], [-2.9, 8.46, 38.59], [-3.47, 4.45, 38.49], [0.15, 8.51, 38.26], [-1.94, 5.57, 38.26], [-0.4, 6.68, 38.03], [-0.97, 2.68, 37.93], [-2.96, 6.82, 37.25], [-1.38, 9.05, 37.25], [-1.38, 4.63, 36.69], [-2.96, 2.41, 36.69], [-0.97, 7.09, 36.0], [-4.56, 5.21, 35.91], [-1.94, 9.98, 35.68], [-4.02, 7.04, 35.68], [0.69, 5.92, 35.45], [-2.9, 4.04, 35.34], [-2.49, 6.5, 34.66], [-0.91, 8.73, 34.66], [-0.89, 4.33, 34.06], [-2.49, 2.08, 34.09], [-2.89, 8.48, 33.47], [-3.42, 4.41, 33.25], [0.14, 8.47, 33.09], [-1.9, 5.6, 33.09], [-0.38, 6.69, 32.79], [-0.99, 2.69, 32.77], [-2.94, 6.86, 32.15], [-1.39, 9.13, 32.16], [-1.36, 4.69, 31.41], [-2.85, 2.38, 31.49], [-1.04, 7.09, 30.73], [-4.7, 5.34, 30.79], [-1.92, 9.86, 30.46], [-3.95, 7.13, 30.69], [0.62, 5.97, 30.05], [-3.14, 4.11, 30.33], [-2.74, 6.44, 29.56], [-0.61, 8.76, 29.76], [-5.51, 7.89, 46.83], [-3.24, 11.1, 46.83], [-4.91, 9.87, 46.18], [-0.45, 2.31, 46.33], [2.19, 7.21, 45.91], [-0.03, 4.07, 45.91], [-3.3, 8.74, 45.89], [-7.16, 7.06, 45.9], [1.62, 3.57, 45.05], [3.21, 5.82, 45.05], [-5.04, 7.25, 44.34], [-6.64, 4.99, 44.34], [1.31, 5.48, 43.77], [0.68, 1.51, 43.71], [-4.0, 11.49, 43.45], [-6.12, 8.49, 43.45], [-4.58, 9.64, 43.29], [-5.12, 5.61, 43.07], [1.23, 3.87, 42.41], [2.8, 6.09, 42.41], [-5.54, 7.58, 41.86], [-7.12, 5.35, 41.86], [-5.13, 10.04, 41.17], [-0.4, 2.27, 41.08], [2.23, 7.04, 40.85], [0.15, 4.09, 40.85], [-3.47, 8.86, 40.62], [-7.06, 6.98, 40.52], [1.67, 3.56, 39.83], [3.25, 5.78, 39.83], [-5.07, 7.25, 39.27], [-6.66, 5.03, 39.27], [1.26, 5.51, 38.59], [0.69, 1.51, 38.49], [-4.02, 11.45, 38.26], [-6.1, 8.51, 38.26], [-4.56, 9.63, 38.03], [-5.13, 5.62, 37.93], [1.2, 3.88, 37.25], [2.78, 6.1, 37.25], [-5.54, 7.58, 36.69], [-7.12, 5.35, 36.69], [-5.13, 10.04, 36.0], [-0.4, 2.27, 35.91], [2.23, 7.04, 35.68], [0.15, 4.09, 35.68], [-3.47, 8.86, 35.45], [-7.06, 6.98, 35.34], [1.67, 3.56, 34.66], [3.25, 5.78, 34.66], [-5.1, 7.24, 34.06], [-6.68, 5.02, 34.09], [1.26, 5.51, 33.48], [0.69, 1.51, 33.25], [-4.04, 11.45, 33.12], [-6.1, 8.52, 33.09], [-4.57, 9.63, 32.87], [-5.13, 5.51, 32.83], [1.23, 3.93, 32.06], [2.76, 6.11, 32.11], [-5.59, 7.69, 31.36], [-7.19, 5.32, 31.46], [-5.01, 10.03, 30.86], [-0.42, 2.38, 30.66], [2.21, 6.94, 30.6], [0.21, 4.17, 30.58], [-3.48, 8.87, 30.3], [-7.24, 6.96, 30.29], [1.67, 3.54, 29.44], [3.41, 5.98, 29.63]], "relaxed_positions_A": [[-4.16, 5.47, 7.59], [-2.08, 10.12, 6.93], [-2.08, 8.82, 9.15], [-4.16, 7.35, 9.25], [-4.16, 5.87, 11.34], [-2.08, 10.27, 11.28], [-2.08, 8.83, 13.39], [-4.16, 7.36, 13.39], [-4.16, 5.89, 15.47], [-2.08, 10.3, 15.47], [-2.08, 8.83, 17.55], [-4.16, 7.36, 17.55], [-4.16, 5.89, 19.63], [-2.08, 10.3, 19.63], [-2.08, 8.83, 21.71], [-4.16, 7.36, 21.71], [-4.16, 5.79, 23.7], [-6.26, 4.41, 23.72], [-2.35, 9.09, 25.97], [-4.13, 7.29, 25.71], [-3.65, 5.99, 27.79], [-5.98, 6.02, 28.75], [-4.16, 11.35, 7.59], [2.08, 4.23, 6.93], [-6.24, 8.82, 9.15], [0.0, 1.47, 9.25], [-4.16, 11.75, 11.34], [2.08, 4.38, 11.28], [2.08, 2.94, 13.39], [0.0, 1.47, 13.39], [0.0, 0.0, 15.47], [2.08, 4.41, 15.47], [2.08, 2.94, 17.55], [0.0, 1.47, 17.55], [0.0, 0.0, 19.63], [2.08, 4.41, 19.63], [2.08, 2.94, 21.71], [0.0, 1.47, 21.71], [-4.23, 11.69, 23.7], [2.01, 4.3, 23.93], [-6.37, 8.49, 25.99], [-0.15, 1.22, 25.86], [4.55, 5.15, 27.46], [2.09, 4.25, 28.02], [-0.0, 5.47, 7.59], [-2.08, 4.23, 6.93], [-2.08, 2.93, 9.15], [0.0, 7.35, 9.25], [0.0, 5.87, 11.34], [-2.08, 4.38, 11.28], [-2.08, 2.94, 13.39], [0.0, 7.36, 13.39], [0.0, 5.89, 15.47], [-2.08, 4.41, 15.47], [-2.08, 2.94, 17.55], [0.0, 7.36, 17.55], [0.0, 5.89, 19.63], [-2.08, 4.41, 19.63], [-2.08, 2.94, 21.71], [0.0, 7.36, 21.71], [-0.0, 5.91, 23.83], [-2.05, 4.37, 23.82], [-2.09, 2.85, 25.88], [-0.18, 7.54, 25.91], [0.11, 5.78, 27.65], [-1.87, 4.2, 28.05], [-1.31, 5.21, 47.01], [0.96, 8.42, 47.01], [-0.71, 7.19, 46.36], [-4.57, 5.5, 46.51], [-1.93, 10.41, 46.09], [-4.16, 7.27, 46.09], [0.9, 6.05, 46.07], [-2.96, 4.37, 46.08], [-2.5, 6.77, 45.23], [-0.92, 9.02, 45.23], [-0.84, 4.56, 44.52], [-2.44, 2.3, 44.52], [-2.82, 8.68, 43.95], [-3.44, 4.71, 43.89], [0.2, 8.8, 43.62], [-1.92, 5.8, 43.62], [-0.38, 6.95, 43.47], [-0.92, 2.92, 43.25], [-2.89, 7.07, 42.59], [-1.33, 9.29, 42.59], [-1.34, 4.89, 42.04], [-2.92, 2.67, 42.04], [-0.93, 7.35, 41.35], [-4.52, 5.47, 41.25], [-1.9, 10.24, 41.02], [-3.98, 7.29, 41.03], [0.73, 6.18, 40.79], [-2.86, 4.3, 40.69], [-2.45, 6.75, 40.01], [-0.87, 8.98, 40.01], [-0.87, 4.56, 39.45], [-2.46, 2.34, 39.45], [-2.86, 8.71, 38.77], [-3.43, 4.71, 38.67], [0.18, 8.77, 38.44], [-1.9, 5.82, 38.44], [-0.36, 6.94, 38.21], [-0.93, 2.93, 38.11], [-2.92, 7.08, 37.42], [-1.34, 9.3, 37.42], [-1.34, 4.89, 36.87], [-2.92, 2.67, 36.86], [-0.93, 7.35, 36.18], [-4.52, 5.47, 36.08], [-1.9, 10.24, 35.85], [-3.98, 7.29, 35.85], [0.73, 6.18, 35.62], [-2.86, 4.3, 35.52], [-2.45, 6.75, 34.84], [-0.87, 8.98, 34.84], [-0.85, 4.57, 34.25], [-2.46, 2.34, 34.28], [-2.85, 8.74, 33.61], [-3.38, 4.67, 33.48], [0.18, 8.73, 33.25], [-1.86, 5.85, 33.24], [-0.33, 6.93, 32.98], [-0.98, 2.94, 32.9], [-2.87, 7.14, 32.3], [-1.34, 9.36, 32.33], [-1.34, 4.92, 31.62], [-2.85, 2.62, 31.66], [-1.01, 7.4, 30.86], [-4.51, 5.54, 31.09], [-1.85, 10.22, 30.63], [-3.91, 7.35, 30.81], [0.63, 6.22, 30.23], [-3.06, 4.32, 30.45], [-2.64, 6.66, 29.7], [-0.6, 9.08, 29.88], [-5.47, 8.15, 47.01], [-3.2, 11.36, 47.01], [-4.87, 10.13, 46.36], [-0.41, 2.56, 46.51], [2.23, 7.47, 46.09], [0.01, 4.32, 46.09], [-3.26, 8.99, 46.07], [-7.12, 7.31, 46.08], [1.66, 3.83, 45.23], [3.25, 6.08, 45.23], [-5.0, 7.5, 44.52], [-6.6, 5.24, 44.52], [1.35, 5.73, 43.95], [0.72, 1.77, 43.89], [-3.97, 11.74, 43.62], [-6.09, 8.74, 43.62], [-4.54, 9.89, 43.47], [-5.08, 5.87, 43.25], [1.27, 4.13, 42.59], [2.83, 6.34, 42.59], [-5.5, 7.83, 42.04], [-7.08, 5.61, 42.04], [-5.09, 10.29, 41.35], [-0.36, 2.52, 41.25], [2.26, 7.29, 41.02], [0.18, 4.35, 41.03], [-3.43, 9.12, 40.79], [-7.02, 7.24, 40.69], [1.71, 3.81, 40.01], [3.29, 6.04, 40.01], [-5.04, 7.51, 39.45], [-6.62, 5.28, 39.45], [1.3, 5.77, 38.77], [0.73, 1.76, 38.67], [-3.98, 11.71, 38.44], [-6.06, 8.77, 38.44], [-4.52, 9.88, 38.21], [-5.09, 5.88, 38.11], [1.24, 4.14, 37.42], [2.82, 6.36, 37.42], [-5.5, 7.83, 36.87], [-7.08, 5.61, 36.86], [-5.09, 10.29, 36.18], [-0.36, 2.52, 36.08], [2.26, 7.29, 35.85], [0.18, 4.35, 35.85], [-3.43, 9.12, 35.62], [-7.02, 7.24, 35.52], [1.71, 3.81, 34.84], [3.29, 6.04, 34.84], [-5.06, 7.5, 34.27], [-6.65, 5.29, 34.32], [1.28, 5.77, 33.63], [0.73, 1.78, 33.44], [-3.99, 11.7, 33.29], [-6.05, 8.77, 33.24], [-4.53, 9.89, 33.05], [-5.1, 5.79, 33.01], [1.28, 4.18, 32.21], [2.79, 6.42, 32.35], [-5.51, 7.92, 31.6], [-7.09, 5.57, 31.74], [-4.95, 10.27, 30.98], [-0.46, 2.68, 30.8], [2.25, 7.14, 30.77], [0.25, 4.43, 30.74], [-3.41, 9.14, 30.43], [-7.25, 7.22, 30.52], [1.7, 3.77, 29.59], [3.46, 6.14, 29.9]], "largest_force_eV_per_A": 0.072}, "notes_on_the_results": {"warnings": ["The joined cell has rearranged, moving an atom of P in InP by 1.8 Å, and another search could end elsewhere."]}, "run_times": ["structure search with the learned potential PET-MAD and D3 (206 atoms): 480 s on 16 vCPUs (AMD EPYC).", "r²SCAN+rVV10 potentials and edges of a bulk crystal in our DFT code, 2 runs (2 to 20 atoms): 5 to 13 s each on 16 vCPUs (AMD EPYC, Intel Xeon).", "HSE06 band edges of a bulk crystal in our DFT code, 2 runs (2 to 20 atoms): 11 to 19 s each on 16 vCPUs (AMD EPYC, Intel Xeon).", "r²SCAN+rVV10 relaxation of a slab in our DFT code, 3 runs (66 to 206 atoms): 35 to 774 s each on 16 vCPUs (AMD EPYC, Intel Xeon).", "r²SCAN+rVV10 single point of a slab in our DFT code, 3 runs (66 to 206 atoms): 38 to 199 s each on 16 vCPUs (AMD EPYC)."]}